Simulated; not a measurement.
{"series": "Pairs of B on a site of C with a defect on a site of Si in 4H-SiC, at the charge 0", "what_changes": "the partner", "about": "These values are gathered from the members' own records, and the series may have further members that aren't given here. A pair of members is compared in the methods that have both. The methods disagree on it if two put it in opposite orders, each by more than any stated margin, and it's otherwise too close to tell if one is within that margin. Signs are counted likewise. A percentage is null where the mean size is within the margin. Agreement between methods doesn't show that they're right.", "quantities": [{"quantity": "the relaxation volume, in Å³", "methods_and_checks": ["Plane-wave PAW DFT, from supercells' stresses, with each method on its own lattice. Against measurements, and as a share of their mean size, HSE06 missed the volumes of 12 dopants in Si, Ge, GaAs and diamond by 20% on average, the pressure shifts of 16 levels in Si, Ge, GaAs and InP by 19%, and the traceless dipoles of 6 defects in Si and diamond by 26%, with every clear sign right. Most of those levels' shifts are largely the band's own. No other host was checked, and so no oxide or nitride."], "members": [{"member": "Al on a site of Si", "HSE06": 8.2, "DD-r²SCAN": 8.3, "r²SCAN": 8.1}, {"member": "As on a site of Si", "HSE06": 6.7, "DD-r²SCAN": 6.7, "r²SCAN": 6.9}, {"member": "B on a site of Si", "HSE06": 0.0, "DD-r²SCAN": 0.2, "r²SCAN": 0.0}, {"member": "Ga on a site of Si", "HSE06": 9.0, "DD-r²SCAN": 8.9, "r²SCAN": 8.7}, {"member": "Ge on a site of Si", "HSE06": 7.5, "DD-r²SCAN": 7.5, "r²SCAN": 7.6}, {"member": "P on a site of Si", "HSE06": 2.3, "DD-r²SCAN": 2.4, "r²SCAN": 2.5}, {"member": "Sc on a site of Si", "HSE06": 11.5, "DD-r²SCAN": 11.7, "r²SCAN": 11.8}, {"member": "vanadium on a site of Si", "HSE06": 5.9, "DD-r²SCAN": 6.1, "r²SCAN": 6.2}], "agreement": {"margin": 0.7, "all methods": {"on_each_member's_sign": {"agree": 7, "disagree": 0, "too_close_to_tell": 1}, "on_each_pair's_order": {"agree": 24, "disagree": 0, "too_close_to_tell": 4}}, "DD-r²SCAN against HSE06": {"on_each_member's_sign": {"agree": 7, "disagree": 0, "too_close_to_tell": 1}, "on_each_pair's_order": {"agree": 25, "disagree": 0, "too_close_to_tell": 3}, "mean_difference": 0.0875, "mean_absolute_difference_as_percent_of_the_mean_size": 1.8, "mean_absolute_difference_in_changes_between_members_as_percent_of_their_mean_size": 3.0}, "r²SCAN against HSE06": {"on_each_member's_sign": {"agree": 7, "disagree": 0, "too_close_to_tell": 1}, "on_each_pair's_order": {"agree": 24, "disagree": 0, "too_close_to_tell": 4}, "mean_difference": 0.0875, "mean_absolute_difference_as_percent_of_the_mean_size": 2.9, "mean_absolute_difference_in_changes_between_members_as_percent_of_their_mean_size": 5.7}}}]}